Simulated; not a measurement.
{"formula": "Y6BeBr10", "space_group": "P-1", "property": "orbital make-up of the electronic states", "method": {"name": "r²SCAN+rVV10, with Löwdin's projections of the states", "program": "our DFT code", "known_error": "In our tests on 61 crystals, our DFT code and VASP agreed within 0.05 eV on a centre and 1 point on a share nine times in ten, but another choice of orbitals often changes a share by 10 to 60% of itself, and typically moves a centre by 0.1 eV, or by 0.3 for an early metal's d and 0.7 for a metal's p."}, "notes": ["Our DFT code projects the states on free atoms' orbitals, made orthogonal by Löwdin's method, and our own script averages over energy, so counts and shares are approximate.", "The remaining notes are on the crystal's structure and ground state.", "Without a U, r²SCAN+rVV10 can turn an insulating oxide or halide with moments into a metal.", "r²SCAN+rVV10 can give a metal moments that are too large, or that the real one lacks, and can choose the wrong order."], "values": {"filled_shells": null, "shares_at_the_fermi_level_percent": null}, "structure": {"cell": {"a": 7.033, "b": 8.92, "c": 8.951, "alpha": 108, "beta": 97.11, "gamma": 105.41}, "sites": [["Y", "2i", 0.0273, 0.6959, 0.9058], ["Y", "2i", 0.122, 0.0399, 0.7447], ["Y", "2i", 0.3746, 0.1375, 0.1776], ["Be", "1a", 0, 0, 0], ["Br", "2i", 0.0891, 0.3686, 0.8155], ["Br", "2i", 0.197, 0.7259, 0.6339], ["Br", "2i", 0.2734, 0.0882, 0.4635], ["Br", "2i", 0.3705, 0.4655, 0.275], ["Br", "2i", 0.4495, 0.8126, 0.0926]], "relaxed_in": "r²SCAN+rVV10", "starting_structure": "a guess, made by putting other elements into another crystal's structure, and relaxing or resizing it with learned potentials"}, "ground_state": {"method": "r²SCAN+rVV10", "program": "our DFT code", "energy_above_hull_meV_per_atom": 11, "magnetic_order": "ferromagnetic", "kind_of_order_is_decided_in_this_method": false}, "notes_on_the_results": {"notes": ["A run for this analysis departs from the ground state's: a moment differs by 0.40 μB. So one of the two isn't converged, or they are in different states. For that reason its figures, which follow, don't count as the crystal's values. Filled states per atom, of the shells that this analysis covers, with their centre, and in brackets their mean energies around the 10% and the 90% mark: Y 4d, 1.8 electrons at −3.14 eV (−6.35 to −0.22); Br 4p, 5.3 electrons at −5.31 eV (−6.52 to −4.20). Energies are from the Fermi level, and states are counted down to −17 eV. A shell may have gaps between its marks, and a little weight in a distant band can pull either one far out. The d shell of Y is wide enough to take in part of its neighbours' states, so its count can be too high.", "A run for this analysis departs from the ground state's: a moment differs by 0.40 μB. So one of the two isn't converged, or they are in different states. For that reason its figures, which follow, don't count as the crystal's values. States at the Fermi level, per eV and per atom of each element: Y 4d 1.078 and Br 4p 0.043. So the states there are 90% Y 4d, 6% Br 4p and 4% in other orbitals. The d shell of Y is wide enough to take in part of its neighbours' states, so its share can be too high. All the states, of both spins, per eV and atom: 0.424 at the Fermi level. Below it they average 0.331 over 0.3 eV and 0.314 over 1.5 eV, and above it 0.457 and 0.246. Within 1.5 eV of the Fermi level, and averaged over about 0.1 eV, that density is highest (1.20) at −1.00 eV, and stays above half of that from −1.13 to −0.88 eV. Unaveraged, it is under 0.002, as in a gap or a very light band, from about −3.22 to −1.27 eV."]}, "run_times": {"this_property": ["Our DFT code, r²SCAN+rVV10 single point with density of states, 4 runs (17 atoms, 640-point k-mesh for the density of states, spin-polarised): from 3.1 min (150 k-points) to 13 min (392 k-points) on 16 vCPUs, summing to 31 min."]}}